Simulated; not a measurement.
{"material": "P-62m Pd₂Si(10-10) on Ibam Ba₂ZnAs₂(010)", "family": "metals on semiconductors and insulators", "design": {"substrate": "Ba2ZnAs2", "film": "Pd2Si", "fit": 1}, "method": "One abrupt interface between two stoichiometric slabs in vacuum, at 0 K, with the film strained to the substrate. Indices are on the axes of each space group's standard setting. Each crystal was relaxed beforehand in r²SCAN+rVV10 in VASP. The learned potential PET-MAD ranked its faces and endings, and with D3 chose the arrangement, and but for magnetic metals and some other magnets set the film's thinning and inner displacements and each slab's far face, which DFT holds as they are. r²SCAN+rVV10 in our DFT code (PAW, 480 eV, dipole correction) relaxed up to 6 Å on each side of the interface, and the same atoms of each slab alone, for up to three pairs of endings. The values are those of the pair whose joined cell has the lowest energy in that DFT, once their unlike far faces are allowed for. The joined cells have the same atoms, and what one far face costs more than another is taken from single points of the same method, on slabs as wide as one repeat of the ending, which have those far faces, as the potential relaxed them, under the same top. Band edges are those of the unstrained bulk crystals in HSE06, plus any spin–orbit shift, lined up by the atoms' potentials in each slab's middle, and followed to the interface along any field there. The spin–orbit shifts of Ba₂ZnAs₂ are from r²SCAN in VASP.", "check_against_measurements": {"summary": "The barriers were compared with published measurements on 249 pairs, whatever face was measured and with a pair's two barriers related by its measured gap, and were 0.45 eV off for electrons and 0.53 for holes (root mean square), with the largest misses on wide gaps. Their differences between two substrates under one metal beat predicting none, though for electrons only narrowly without the gaps of over 5 eV, but those between two metals on one substrate didn't: they were 0.44 eV off against 0.38, though 70% of those measured at 0.2 eV or more had the right sign. The works were compared with those of 62 pairs, mostly from liquid drops on ceramics or glass and then raised by 28% (the median by which the solid metals' calculated surface energies exceed their liquids' measured surface tensions), and were 0.76 J/m² too high on average, most of all on nitrides, SiC and diamond, and their differences were worse than predicting none (1.04 against 0.54 J/m²). The dipole is unchecked. Where two metals' barriers were calculated to differ by 0.65 eV or more, the measured difference was typically a third of that, so a ranking of metals is the calculation's, and may not hold in real contacts. The 25 electron barriers that were calculated at 0.6 eV or less, with 1.5 eV or more for holes, were 0.5 eV too low on average. About a fifth of the library was added after this comparison: most of its magnets, ordered alloys and semimetals, every crystal of over 24 atoms, and those with Pr, Nd or a noble gas. Eleven electron barriers with those metals, seven of them Cr's, were then 0.77 eV off, or 0.43 without Cr on BN, which was 2.2 eV too low. Three more were stopped unfinished.", "properties": {"electron barrier": {"bar": "missed, with an error in a change of substrate of 0.63 eV, against a bar of 0.40 and 1.31 for predicting no change", "least_change_taken_as_resolved": "0.65 eV"}, "hole barrier": {"bar": "missed, with an error in a change of substrate of 0.80 eV, against a bar of 0.40 and 1.71 for predicting no change", "least_change_taken_as_resolved": "0.8 eV"}}, "failed": {"a barrier's change between two metals on one substrate": "an error of 0.44 eV, against a bar of 0.40 and 0.38 for predicting no change", "work of separation": "an error in a change of 1.04 J/m², against a bar of 0.45 and 0.54 for predicting no change"}}, "known_limit": "Against measurements of liquid metals on crystals with a gap, this method's works of separation did worse than predicting no change. They are those of ideal, clean faces, and can be many times the measured ones, above all on diamond, SiC and nitrides. Our DFT code often warns that a k-mesh, which is shifted off Γ, lacks the crystal's symmetry. For 107 bulk crystals with that warning, the HSE06 gaps were within 0.1 eV of VASP's. Its effect on the slabs is untested.", "warnings": ["Nothing tests how far the two crystals would react in time, or whether this interface could be grown. Other faces, endings or oxygen contents can give very different values."], "caution": "Some of these results are doubtful; see the notes after them.", "substrate": {"formula": "Ba2ZnAs2", "space_group": "Ibam", "lattice_lengths_A": [6.881, 13.437, 6.543], "face": "(010)", "cells_in_the_ending": 1, "outer_planes_before_relaxing": "Ba₂, As₂ at 0.4 Å, Zn₂ at 1.9 Å", "on_the_relaxed_bare_face": "each element's outermost atom lies at a depth of 0.0 Å for Ba, 0.4 Å for As and 1.9 Å for Zn", "hse06_gap_eV": 1.12, "r2scan_rvv10_gap_without_spin_orbit_coupling_eV": 0.87, "spin_orbit_coupling_included": true, "bare_ionisation_energy_eV": 2.95, "bare_electron_affinity_eV": 1.84}, "film": {"formula": "Pd2Si", "space_group": "P-62m", "lattice_lengths_A": [6.466, 6.466, 3.492], "face": "(10-10)", "cells_in_the_ending": 1, "outer_planes_before_relaxing": "Pd₂Si, Pd at 1.5 Å, Si at 1.9 Å, Pd at 2.2 Å", "on_the_relaxed_bare_face": "each element's outermost atom lies at a depth of 0.0 Å for Pd and 0.1 Å for Si", "note": "The lattice lengths are the unstrained crystal's, and the bare levels the strained film's.", "bare_work_function_eV": 4.7}, "fit": "2 cells of Pd₂Si(10-10) on 1 of Ba₂ZnAs₂(010), with [1-210] along [001], in 45.0 Å² and 94 atoms; the film is strained by +1.2% and −1.5% in the plane and +0.4% along its normal", "values": {"electron_barrier_eV": 0.57, "hole_barrier_eV": 0.55, "work_of_separation_J_per_m2": 1.25, "shortest_distance_across_A": 2.6, "interface_dipole_eV": 2.3}, "standard_errors": {"electron_barrier_eV": 0.02, "hole_barrier_eV": 0.02, "shortest_distance_across_A": 0.02}, "definitions": {"electron_barrier_eV": "The substrate's conduction edge less the Fermi level.", "hole_barrier_eV": "The Fermi level less the substrate's valence edge.", "work_of_separation_J_per_m2": "The energy to part the interface into two relaxed slabs, with the film still strained.", "shortest_distance_across_A": "The shortest distance between an atom of the substrate and one of the film.", "interface_dipole_eV": "How far joining raises the film's levels against the substrate's, from where a common vacuum level puts them.", "standard_errors": "Rough allowances for tied endings, a field in a slab, charge in r²SCAN's bands or a semimetal's gap on the k-mesh. They aren't statistical, and leave out the method's own error."}, "search": ["the learned potential PET-MAD, with D3's dispersion, relaxed 30 placings of 3 pairs of endings, and has a work of separation of 1.36 J/m² for this one", "Ba₂ZnAs₂ ends, before relaxing and in one cell of its face, in Ba₂, As₂ at 0.4 Å, Zn₂ at 1.9 Å", "Pd₂Si ends, before relaxing and in one cell of its face, in Pd₂Si, Pd at 1.5 Å, Si at 1.9 Å, Pd at 2.2 Å"], "other_endings": null, "bonding": "shortest distance across 2.60 Å (Pd–As, the film's atom first); contacts within 1.17 times their covalent radii and 0.7 Å of both atoms' shortest: Pd–As 4.4 per nm² at 2.60–2.76 Å, Pd–Ba 4.4 per nm² at 2.85–3.24 Å, Si–Ba 4.4 per nm² at 3.27–3.47 Å", "structure": {"cell_A": [[6.543, 0.0, 0.0], [0.0, 6.881, 0.0], [0.0, 0.0, 56.0]], "symbols": "Ba Ba As As Zn Zn As As Ba Ba Ba Ba As As Zn Zn As As Ba Ba Ba Ba As As Zn Zn As As Ba Ba Ba Ba As As Zn Zn As As Ba Ba Pd Si Pd Pd Si Pd Pd Pd Si Pd Si Pd Pd Si Pd Pd Pd Si Pd Si Pd Pd Si Pd Pd Pd Si Pd Si Pd Pd Si Pd Pd Pd Si Pd Si Pd Pd Si Pd Pd Pd Si Pd Si Pd Pd Si Pd Pd Pd Si", "substrate_atoms": 40, "positions_from_the_learned_potential_A": [[6.54, 5.43, 7.24], [3.27, 1.46, 7.24], [3.27, 4.83, 7.69], [6.54, 2.06, 7.69], [1.64, 3.45, 9.14], [4.91, 3.45, 9.14], [3.27, 2.05, 10.52], [6.54, 4.84, 10.52], [6.54, 1.34, 10.98], [3.27, 5.55, 10.98], [3.27, 2.1, 13.92], [0.0, 4.78, 13.92], [6.54, 1.39, 14.35], [3.27, 5.5, 14.35], [4.91, 6.88, 15.79], [1.64, 6.88, 15.79], [0.0, 5.5, 17.24], [3.27, 1.39, 17.24], [3.27, 4.78, 17.66], [6.54, 2.1, 17.66], [0.0, 5.54, 20.64], [3.27, 1.34, 20.64], [3.27, 4.83, 21.07], [6.54, 2.06, 21.07], [1.64, 3.44, 22.51], [4.91, 3.44, 22.51], [3.27, 2.06, 23.96], [0.0, 4.83, 23.96], [6.54, 1.34, 24.38], [3.27, 5.54, 24.38], [3.25, 2.04, 27.34], [6.54, 4.76, 27.3], [6.53, 1.29, 27.73], [3.25, 5.42, 27.77], [4.86, 6.81, 29.19], [1.65, 6.81, 29.25], [6.52, 5.48, 30.58], [3.25, 1.26, 30.73], [3.32, 4.75, 31.14], [6.44, 2.16, 30.87], [5.54, 2.14, 48.76], [1.38, 2.15, 48.35], [3.24, 0.42, 48.1], [0.2, 0.42, 46.92], [4.66, 2.15, 46.64], [2.3, 2.14, 46.12], [4.0, 0.42, 44.67], [6.18, 2.14, 44.74], [1.37, 0.42, 44.68], [2.26, 2.14, 43.23], [4.66, 2.14, 42.85], [0.1, 0.42, 42.51], [3.38, 0.42, 41.31], [1.39, 2.14, 40.97], [5.53, 2.14, 40.59], [0.7, 0.41, 39.1], [2.93, 2.14, 39.1], [4.66, 0.42, 39.1], [5.54, 2.15, 37.56], [1.38, 2.16, 37.27], [3.35, 0.4, 36.98], [0.21, 0.28, 35.73], [4.68, 1.82, 35.35], [2.29, 2.02, 35.06], [3.98, 0.59, 33.27], [6.43, 2.11, 33.71], [1.57, 0.44, 33.38], [5.54, 5.58, 48.76], [1.38, 5.59, 48.35], [3.24, 3.86, 48.1], [0.2, 3.86, 46.92], [4.66, 5.59, 46.64], [2.3, 5.58, 46.12], [4.0, 3.86, 44.67], [6.18, 5.58, 44.74], [1.37, 3.86, 44.68], [2.26, 5.58, 43.23], [4.66, 5.58, 42.85], [0.1, 3.86, 42.51], [3.38, 3.86, 41.31], [1.39, 5.58, 40.97], [5.53, 5.58, 40.59], [0.7, 3.85, 39.1], [2.93, 5.58, 39.1], [4.66, 3.86, 39.1], [5.49, 5.57, 37.61], [1.42, 5.58, 37.25], [3.29, 3.87, 36.91], [0.21, 4.01, 35.74], [4.82, 5.78, 35.18], [2.44, 5.72, 34.91], [4.18, 3.78, 34.03], [6.46, 5.59, 33.17], [1.57, 3.85, 33.74]], "relaxed_positions_A": [[6.54, 5.43, 7.24], [3.27, 1.46, 7.24], [3.27, 4.83, 7.69], [6.54, 2.06, 7.69], [1.64, 3.45, 9.14], [4.91, 3.45, 9.14], [3.27, 2.05, 10.52], [6.54, 4.84, 10.52], [6.54, 1.34, 10.98], [3.27, 5.55, 10.98], [3.27, 2.1, 13.92], [0.0, 4.78, 13.92], [6.54, 1.39, 14.35], [3.27, 5.5, 14.35], [4.91, 6.88, 15.79], [1.64, 6.88, 15.79], [0.0, 5.5, 17.24], [3.27, 1.39, 17.24], [3.27, 4.78, 17.66], [6.54, 2.1, 17.66], [0.0, 5.54, 20.64], [3.27, 1.34, 20.64], [3.27, 4.83, 21.07], [6.54, 2.06, 21.07], [1.64, 3.44, 22.51], [4.91, 3.44, 22.51], [3.27, 2.06, 23.96], [0.0, 4.83, 23.96], [6.54, 1.34, 24.38], [3.27, 5.54, 24.38], [3.26, 2.03, 27.36], [6.54, 4.75, 27.32], [6.54, 1.29, 27.72], [3.26, 5.4, 27.75], [4.86, 6.78, 29.2], [1.66, 6.77, 29.24], [6.52, 5.43, 30.59], [3.27, 1.24, 30.74], [3.32, 4.74, 31.15], [6.47, 2.09, 30.86], [5.52, 2.19, 48.81], [1.36, 2.19, 48.4], [3.22, 0.46, 48.16], [0.18, 0.47, 46.98], [4.64, 2.2, 46.69], [2.28, 2.19, 46.17], [3.98, 0.47, 44.72], [6.16, 2.19, 44.79], [1.35, 0.47, 44.73], [2.24, 2.19, 43.28], [4.64, 2.18, 42.9], [0.08, 0.47, 42.56], [3.36, 0.47, 41.36], [1.37, 2.19, 41.02], [5.51, 2.19, 40.64], [0.68, 0.46, 39.15], [2.91, 2.18, 39.15], [4.64, 0.47, 39.15], [5.53, 2.19, 37.59], [1.37, 2.2, 37.3], [3.33, 0.46, 37.02], [0.21, 0.32, 35.74], [4.69, 1.82, 35.38], [2.3, 2.07, 35.06], [3.98, 0.59, 33.33], [6.41, 2.15, 33.7], [1.58, 0.45, 33.43], [5.52, 5.63, 48.81], [1.36, 5.63, 48.4], [3.22, 3.9, 48.16], [0.18, 3.91, 46.98], [4.64, 5.64, 46.69], [2.28, 5.63, 46.17], [3.98, 3.91, 44.72], [6.16, 5.63, 44.79], [1.35, 3.91, 44.73], [2.24, 5.63, 43.28], [4.64, 5.62, 42.9], [0.08, 3.91, 42.56], [3.36, 3.91, 41.36], [1.37, 5.63, 41.02], [5.51, 5.63, 40.64], [0.68, 3.9, 39.15], [2.91, 5.62, 39.15], [4.64, 3.91, 39.15], [5.47, 5.61, 37.63], [1.4, 5.63, 37.3], [3.23, 3.91, 36.97], [0.28, 4.04, 35.8], [4.85, 5.82, 35.2], [2.44, 5.74, 34.97], [4.22, 3.82, 34.13], [6.49, 5.63, 33.18], [1.56, 3.9, 33.79]], "largest_force_eV_per_A": 0.027}, "notes_on_the_results": {"warnings": ["The comparison with measurements ranked the pairs of endings by their works of separation less the learned potential's costs of cutting their faces, and wasn't repeated with this ranking.", "Another pair of endings ties with the first in this ranking, so its values could have come first."], "why_null": "Values of other_endings that aren't known to be sound are left out."}, "run_times": ["structure search with the learned potential PET-MAD and D3 (94 atoms): 203 s on 16 vCPUs (AMD EPYC).", "r²SCAN+rVV10 potentials and edges of a bulk crystal in our DFT code (10 atoms): 11 s on 16 vCPUs (AMD EPYC).", "HSE06 band edges of a bulk crystal in our DFT code (10 atoms): 13 s on 16 vCPUs (AMD EPYC).", "r²SCAN+rVV10 relaxation of a slab in our DFT code, 7 runs (40 to 94 atoms): 71 to 681 s each on 16 vCPUs (Intel Xeon).", "r²SCAN+rVV10 single point of a slab in our DFT code, 7 runs (40 to 94 atoms): 116 to 676 s each on 16 vCPUs (AMD EPYC, Intel Xeon).", "r²SCAN+rVV10 single points of two or three slabs that differ in their far faces, for the ranking, in our DFT code, 2 runs (27 to 36 atoms): 152 to 209 s each on 16 vCPUs (Intel Xeon).", "HSE06 band edges of Ba₂ZnAs₂, at listed points and over the zone, in our DFT code (10 atoms): 20 s on 16 vCPUs (AMD EPYC)."]}